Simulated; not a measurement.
{"material": "P6₃/mmc Ti(0001) on 6H SiC(10-10)", "family": "metals on semiconductors and insulators", "design": {"substrate": "SiC 6H", "film": "Ti", "fit": 1}, "method": "One abrupt interface between two stoichiometric slabs in vacuum, at 0 K, with the film strained to the substrate. Indices are on the axes of each space group's standard setting. Each crystal was relaxed beforehand in r²SCAN+rVV10 in VASP. The learned potential PET-MAD ranked its faces and endings, and with D3 chose the arrangement, and but for magnetic metals and some other magnets set the film's thinning and inner displacements and each slab's far face, which DFT holds as they are. r²SCAN+rVV10 in our DFT code (PAW, 480 eV, dipole correction) relaxed up to 6 Å on each side of the interface, and the same atoms of each slab alone, for up to three pairs of endings. The values are those of the pair with the highest work of separation less the cost of its two cuts, which is the potential's less what the bare slabs gain in DFT. Band edges are those of the unstrained bulk crystals in HSE06, plus any spin–orbit shift from r²SCAN in VASP, lined up by the atoms' potentials in each slab's middle, and followed to the interface along any field there.", "check_against_measurements": {"summary": "The barriers were compared with published measurements on 249 pairs, whatever face was measured and with a pair's two barriers related by its measured gap, and were 0.45 eV off for electrons and 0.53 for holes (root mean square), with the largest misses on wide gaps. Their differences between two substrates under one metal beat predicting none, though for electrons only narrowly without the gaps of over 5 eV, but those between two metals on one substrate didn't: they were 0.44 eV off against 0.38, though 70% of those measured at 0.2 eV or more had the right sign. The works were compared with those of 62 pairs, mostly from liquid drops on ceramics or glass and then raised by 28% (the median by which the solid metals' calculated surface energies exceed their liquids' measured surface tensions), and were 0.76 J/m² too high on average, most of all on nitrides, SiC and diamond, and their differences were worse than predicting none (1.04 against 0.54 J/m²). The dipole is unchecked. Where two metals' barriers were calculated to differ by 0.65 eV or more, the measured difference was typically a third of that, so a ranking of metals is the calculation's, and may not hold in real contacts. The 25 electron barriers that were calculated at 0.6 eV or less, with 1.5 eV or more for holes, were 0.5 eV too low on average. About a fifth of the library was added after this comparison: most of its magnets, ordered alloys and semimetals, every crystal of over 24 atoms, and those with Pr, Nd or a noble gas. Eleven electron barriers with those metals, seven of them Cr's, were then 0.77 eV off, or 0.43 without Cr on BN, which was 2.2 eV too low. Three more were stopped unfinished.", "properties": {"electron barrier": {"bar": "missed, with an error in a change of substrate of 0.63 eV, against a bar of 0.40 and 1.31 for predicting no change", "least_change_taken_as_resolved": "0.65 eV"}, "hole barrier": {"bar": "missed, with an error in a change of substrate of 0.80 eV, against a bar of 0.40 and 1.71 for predicting no change", "least_change_taken_as_resolved": "0.8 eV"}}, "failed": {"a barrier's change between two metals on one substrate": "an error of 0.44 eV, against a bar of 0.40 and 0.38 for predicting no change", "work of separation": "an error in a change of 1.04 J/m², against a bar of 0.45 and 0.54 for predicting no change"}}, "known_limit": "Against measurements of liquid metals on crystals with a gap, this method's works of separation did worse than predicting no change. They are those of ideal, clean faces, and can be many times the measured ones, above all on diamond, SiC and nitrides.", "warnings": ["Nothing tests how far the two crystals would react in time, or whether this interface could be grown. Other faces, endings or oxygen contents can give very different values."], "caution": "Some of these results are doubtful; see the notes after them.", "substrate": {"formula": "SiC", "space_group": "P6_3mc (6H)", "lattice_lengths_A": [3.074, 3.074, 15.086], "face": "(10-10)", "cells_in_the_ending": 1, "outer_planes_before_relaxing": "SiC, Si₂C₂ at 0.9 Å, Si₂C₂ at 1.8 Å, Si₂C₂ at 2.7 Å (the cut goes through a plane of Si₂C₂, and leaves it partly filled, with SiC)", "on_the_relaxed_bare_face": "each element's outermost atom lies at a depth of 0.0 Å for C and 0.0 Å for Si", "hse06_gap_eV": 2.91, "r2scan_rvv10_gap_without_spin_orbit_coupling_eV": 2.36, "spin_orbit_coupling_included": false, "bare_ionisation_energy_eV": 6.39, "bare_electron_affinity_eV": 3.47}, "film": {"formula": "Ti", "space_group": "P6_3/mmc", "lattice_lengths_A": [2.93, 2.93, 4.638], "face": "(0001)", "cells_in_the_ending": 1, "outer_planes_before_relaxing": "Ti, Ti at 2.3 Å", "note": "The lattice lengths are the unstrained crystal's, and the bare levels the strained film's.", "bare_work_function_eV": 4.58}, "fit": "6 cells of Ti(0001) on 1 of SiC(10-10), with [11-20] along [1-210], in 46.4 Å² and 114 atoms; the film is strained by +4.9% and −0.9% in the plane and −1.6% along its normal", "values": {"electron_barrier_eV": 0.98, "hole_barrier_eV": 1.94, "shortest_distance_across_A": 2.24}, "standard_errors": {}, "definitions": {"electron_barrier_eV": "The substrate's conduction edge less the Fermi level.", "hole_barrier_eV": "The Fermi level less the substrate's valence edge.", "shortest_distance_across_A": "The shortest distance between an atom of the substrate and one of the film."}, "search": ["the learned potential PET-MAD, with D3's dispersion, relaxed 48 placings of 3 pairs of endings, and has a work of separation of 5.52 J/m² for this one", "SiC ends, before relaxing and in one cell of its face, in SiC, Si₂C₂ at 0.9 Å, Si₂C₂ at 1.8 Å, Si₂C₂ at 2.7 Å (the cut goes through a plane of Si₂C₂, and leaves it partly filled, with SiC)", "Ti ends, before relaxing and in one cell of its face, in Ti, Ti at 2.3 Å"], "bonding": "shortest distance across 2.24 Å (Ti–C, the film's atom first); contacts within 1.17 times their covalent radii and 0.7 Å of both atoms' shortest: Ti–C 21.6 per nm² at 2.24–2.53 Å, Ti–Si 34.5 per nm² at 2.48–3.16 Å", "structure": {"cell_A": [[3.074, 0.0, 0.0], [0.0, 15.086, 0.0], [0.0, 0.0, 43.2]], "symbols": "Si C Si Si C C Si Si C C Si Si C C Si Si C C Si Si C C Si Si C C Si Si C C Si Si C C Si Si C C Si Si C C Si Si C C Si Si C C Si Si C C Si Si C C Si Si C C Si Si C C Si Si C C Si Si C C Si Si C C Si Si C C Si C Ti Ti Ti Ti Ti Ti Ti Ti Ti Ti Ti Ti Ti Ti Ti Ti Ti Ti Ti Ti Ti Ti Ti Ti Ti Ti Ti Ti Ti Ti", "substrate_atoms": 84, "positions_from_the_learned_potential_A": [[1.54, 0.1, 7.49], [1.54, 1.81, 7.42], [3.07, 12.49, 8.17], [0.0, 2.55, 8.06], [0.0, 14.34, 8.07], [3.07, 4.35, 8.3], [1.54, 5.1, 8.91], [1.53, 10.03, 9.18], [1.53, 6.9, 9.16], [1.54, 11.89, 9.04], [0.0, 0.03, 9.96], [3.07, 7.5, 9.88], [3.07, 9.42, 9.95], [0.0, 1.88, 9.94], [1.54, 12.57, 10.84], [1.54, 2.53, 10.8], [1.54, 14.43, 10.8], [1.54, 4.4, 10.82], [3.07, 5.03, 11.68], [3.07, 10.05, 11.75], [3.07, 6.92, 11.73], [3.07, 11.93, 11.7], [1.54, 0.02, 12.6], [1.54, 7.52, 12.59], [1.54, 9.43, 12.6], [1.54, 1.89, 12.6], [3.07, 12.57, 13.48], [3.07, 2.52, 13.48], [3.07, 14.46, 13.48], [3.07, 4.41, 13.48], [1.54, 5.03, 14.37], [1.54, 10.06, 14.37], [1.54, 6.92, 14.37], [1.54, 11.95, 14.37], [0.0, 0.0, 15.26], [0.0, 7.55, 15.26], [0.0, 9.44, 15.26], [0.0, 1.9, 15.26], [1.54, 12.57, 16.14], [1.54, 2.52, 16.14], [1.54, 14.46, 16.14], [1.54, 4.41, 16.14], [0.0, 5.03, 17.03], [0.0, 10.06, 17.03], [0.0, 6.92, 17.03], [0.0, 11.95, 17.03], [1.54, 0.0, 17.92], [1.54, 7.55, 17.92], [1.54, 9.44, 17.92], [1.54, 1.9, 17.92], [3.07, 12.57, 18.81], [3.07, 2.52, 18.81], [3.07, 14.46, 18.81], [3.07, 4.41, 18.81], [1.54, 5.03, 19.69], [1.54, 10.06, 19.69], [1.54, 6.92, 19.69], [1.54, 11.95, 19.69], [3.07, 15.08, 20.61], [0.0, 7.54, 20.56], [3.07, 9.43, 20.57], [0.0, 1.88, 20.58], [1.53, 12.58, 21.46], [1.54, 2.49, 21.45], [1.53, 14.46, 21.54], [1.55, 4.38, 21.45], [0.02, 5.01, 22.31], [3.07, 10.06, 22.31], [0.01, 6.89, 22.34], [3.06, 11.95, 22.35], [1.51, 0.02, 23.35], [1.55, 7.53, 23.21], [1.53, 9.42, 23.17], [1.54, 1.87, 23.22], [3.04, 12.6, 24.11], [0.01, 2.47, 24.13], [3.04, 14.48, 24.3], [0.04, 4.36, 24.07], [1.58, 5.02, 24.87], [1.51, 10.08, 24.89], [1.56, 6.9, 24.98], [1.5, 11.94, 25.0], [0.02, 7.57, 25.87], [3.06, 9.45, 25.79], [2.6, 11.48, 35.78], [1.06, 12.24, 33.64], [2.61, 11.51, 31.32], [1.34, 12.33, 28.99], [3.01, 11.61, 26.73], [1.06, 14.0, 35.78], [2.6, 14.76, 33.64], [1.07, 14.03, 31.32], [2.94, 14.64, 28.64], [1.43, 13.93, 26.1], [2.6, 1.43, 35.78], [1.06, 2.18, 33.64], [2.61, 1.46, 31.32], [1.29, 2.17, 28.77], [2.83, 1.12, 26.48], [1.06, 3.94, 35.78], [2.6, 4.7, 33.64], [1.07, 3.97, 31.32], [2.77, 4.58, 29.16], [0.09, 3.64, 26.5], [2.6, 6.45, 35.78], [1.06, 7.21, 33.64], [2.61, 6.48, 31.32], [0.4, 7.38, 29.01], [1.57, 5.97, 27.19], [1.06, 8.97, 35.78], [2.6, 9.73, 33.64], [1.07, 9.0, 31.32], [2.76, 10.0, 29.37], [1.5, 9.3, 27.42]], "relaxed_positions_A": [[1.54, 0.1, 7.49], [1.54, 1.81, 7.42], [3.07, 12.49, 8.17], [0.0, 2.55, 8.06], [0.0, 14.34, 8.07], [3.07, 4.35, 8.3], [1.54, 5.1, 8.91], [1.53, 10.03, 9.18], [1.53, 6.9, 9.16], [1.54, 11.89, 9.04], [0.0, 0.03, 9.96], [3.07, 7.5, 9.88], [3.07, 9.42, 9.95], [0.0, 1.88, 9.94], [1.54, 12.57, 10.84], [1.54, 2.53, 10.8], [1.54, 14.43, 10.8], [1.54, 4.4, 10.82], [3.07, 5.03, 11.68], [3.07, 10.05, 11.75], [3.07, 6.92, 11.73], [3.07, 11.93, 11.7], [1.54, 0.02, 12.6], [1.54, 7.52, 12.59], [1.54, 9.43, 12.6], [1.54, 1.89, 12.6], [3.07, 12.57, 13.48], [3.07, 2.52, 13.48], [3.07, 14.46, 13.48], [3.07, 4.41, 13.48], [1.54, 5.03, 14.37], [1.54, 10.06, 14.37], [1.54, 6.92, 14.37], [1.54, 11.95, 14.37], [0.0, 0.0, 15.26], [0.0, 7.55, 15.26], [0.0, 9.44, 15.26], [0.0, 1.9, 15.26], [1.54, 12.57, 16.14], [1.54, 2.52, 16.14], [1.54, 14.46, 16.14], [1.54, 4.41, 16.14], [0.0, 5.03, 17.03], [0.0, 10.06, 17.03], [0.0, 6.92, 17.03], [0.0, 11.95, 17.03], [1.54, 0.0, 17.92], [1.54, 7.55, 17.92], [1.54, 9.44, 17.92], [1.54, 1.9, 17.92], [3.07, 12.57, 18.81], [3.07, 2.52, 18.81], [3.07, 14.46, 18.81], [3.07, 4.41, 18.81], [1.54, 5.03, 19.69], [1.54, 10.06, 19.69], [1.54, 6.92, 19.69], [1.54, 11.95, 19.69], [3.06, 15.09, 20.61], [0.0, 7.55, 20.57], [3.07, 9.44, 20.57], [0.0, 1.89, 20.58], [1.52, 12.59, 21.47], [1.54, 2.5, 21.46], [1.52, 14.46, 21.54], [1.55, 4.39, 21.46], [0.02, 5.02, 22.32], [3.07, 10.07, 22.33], [0.01, 6.9, 22.35], [3.06, 11.96, 22.36], [1.51, 0.02, 23.36], [1.55, 7.54, 23.22], [1.53, 9.43, 23.19], [1.54, 1.88, 23.22], [3.03, 12.62, 24.14], [0.01, 2.46, 24.15], [3.03, 14.49, 24.31], [0.05, 4.37, 24.08], [1.6, 5.03, 24.88], [1.51, 10.09, 24.92], [1.58, 6.91, 24.99], [1.49, 11.96, 25.02], [0.04, 7.58, 25.91], [3.06, 9.47, 25.82], [2.64, 11.35, 35.81], [1.11, 12.11, 33.67], [2.65, 11.38, 31.35], [1.29, 12.19, 29.01], [2.99, 11.61, 26.72], [1.11, 13.86, 35.81], [2.64, 14.62, 33.67], [1.12, 13.89, 31.35], [2.85, 14.54, 28.71], [1.41, 13.95, 26.17], [2.64, 1.29, 35.81], [1.11, 2.05, 33.67], [2.65, 1.32, 31.35], [1.26, 2.1, 28.81], [2.79, 1.13, 26.5], [1.11, 3.81, 35.81], [2.64, 4.57, 33.67], [1.12, 3.84, 31.35], [2.74, 4.49, 29.19], [0.12, 3.67, 26.5], [2.64, 6.32, 35.81], [1.11, 7.08, 33.67], [2.65, 6.35, 31.35], [0.49, 7.29, 29.03], [1.59, 5.96, 27.19], [1.11, 8.84, 35.81], [2.64, 9.59, 33.67], [1.12, 8.87, 31.35], [2.79, 9.85, 29.44], [1.5, 9.32, 27.47]], "largest_force_eV_per_A": 0.064}, "notes_on_the_results": {"warnings": ["The slab of SiC carries a field, by which its levels are put 0.23 eV lower at the interface than in its middle. The values are less sure for that.", "Alone, the slab of SiC has states deep in its gap, as a face that isn't fully reconstructed does. Its bare levels, the dipole and the work may therefore be far from a real surface's, and so may the line-up where the crystals hardly bond.", "The joined cell has rearranged, moving an atom of Ti in Ti by 1.2 Å, and another search could end elsewhere.", "In the joined cell, through much of the slab of Ti, some distances between neighbours have changed by about 0.4 Å beyond any strain, so it may no longer have the structure that is named."]}, "run_times": ["structure search with the learned potential PET-MAD and D3 (114 atoms): 590 s on 16 vCPUs (AMD EPYC).", "r²SCAN+rVV10 potentials and edges of a bulk crystal in our DFT code (12 atoms): 10 s on 16 vCPUs (AMD EPYC).", "HSE06 band edges of a bulk crystal in our DFT code (12 atoms): 13 s on 16 vCPUs (Intel Xeon).", "r²SCAN+rVV10 relaxation of a slab in our DFT code, 7 runs (30 to 114 atoms): 54 to 1,703 s each on 16 vCPUs (AMD EPYC).", "r²SCAN+rVV10 single point of a slab in our DFT code, 7 runs (30 to 114 atoms): 35 to 167 s each on 16 vCPUs (AMD EPYC)."]}